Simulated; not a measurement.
{"material": "Pm-3m HfRu(110) on R3c BiFeO₃(11-20)", "family": "metals on semiconductors and insulators", "design": {"substrate": "BiFeO3", "film": "HfRu", "fit": 1}, "method": "One abrupt interface between two stoichiometric slabs in vacuum, at 0 K, with the film strained to the substrate. Indices are on the axes of each space group's standard setting. Each crystal was relaxed beforehand in r²SCAN+rVV10 in VASP. The learned potential PET-MAD ranked its faces and endings, and with D3 chose the arrangement, and but for magnetic metals and some other magnets set the film's thinning and inner displacements and each slab's far face, which DFT holds as they are. r²SCAN+rVV10 in our DFT code (PAW, 480 eV, dipole correction) relaxed up to 6 Å on each side of the interface, and the same atoms of each slab alone, for up to three pairs of endings. The values are those of the pair with the highest work of separation less the cost of its two cuts, which is the potential's less what the bare slabs gain in DFT. Band edges are those of the unstrained bulk crystals in HSE06, plus any spin–orbit shift from r²SCAN in VASP, lined up by the atoms' potentials in each slab's middle, and followed to the interface along any field there.", "check_against_measurements": {"summary": "The barriers were compared with published measurements on 249 pairs, whatever face was measured and with a pair's two barriers related by its measured gap, and were 0.45 eV off for electrons and 0.53 for holes (root mean square), with the largest misses on wide gaps. Their differences between two substrates under one metal beat predicting none, though for electrons only narrowly without the gaps of over 5 eV, but those between two metals on one substrate didn't: they were 0.44 eV off against 0.38, though 70% of those measured at 0.2 eV or more had the right sign. The works were compared with those of 62 pairs, mostly from liquid drops on ceramics or glass and then raised by 28% (the median by which the solid metals' calculated surface energies exceed their liquids' measured surface tensions), and were 0.76 J/m² too high on average, most of all on nitrides, SiC and diamond, and their differences were worse than predicting none (1.04 against 0.54 J/m²). The dipole is unchecked. Where two metals' barriers were calculated to differ by 0.65 eV or more, the measured difference was typically a third of that, so a ranking of metals is the calculation's, and may not hold in real contacts. The 25 electron barriers that were calculated at 0.6 eV or less, with 1.5 eV or more for holes, were 0.5 eV too low on average. About a fifth of the library was added after this comparison: most of its magnets, ordered alloys and semimetals, every crystal of over 24 atoms, and those with Pr, Nd or a noble gas. Eleven electron barriers with those metals, seven of them Cr's, were then 0.77 eV off, or 0.43 without Cr on BN, which was 2.2 eV too low. Three more were stopped unfinished.", "properties": {"electron barrier": {"bar": "missed, with an error in a change of substrate of 0.63 eV, against a bar of 0.40 and 1.31 for predicting no change", "least_change_taken_as_resolved": "0.65 eV"}, "hole barrier": {"bar": "missed, with an error in a change of substrate of 0.80 eV, against a bar of 0.40 and 1.71 for predicting no change", "least_change_taken_as_resolved": "0.8 eV"}}, "failed": {"a barrier's change between two metals on one substrate": "an error of 0.44 eV, against a bar of 0.40 and 0.38 for predicting no change", "work of separation": "an error in a change of 1.04 J/m², against a bar of 0.45 and 0.54 for predicting no change"}}, "known_limit": "Against measurements of liquid metals on crystals with a gap, this method's works of separation did worse than predicting no change. They are those of ideal, clean faces, and can be many times the measured ones, above all on diamond, SiC and nitrides. Our DFT code often warns that a k-mesh, which is shifted off Γ, lacks the crystal's symmetry. For 107 bulk crystals with that warning, the HSE06 gaps were within 0.1 eV of VASP's. Its effect on the slabs is untested.", "warnings": ["HSE06 can miss a magnet's gap by over 1 eV. It makes those of iron(III)'s and chromium(III)'s oxides too wide, and those of manganese(II)'s compounds too narrow.", "Nothing tests how far the two crystals would react in time, or whether this interface could be grown. Other faces, endings or oxygen contents can give very different values."], "caution": "Some of these results are doubtful; see the notes after them.", "substrate": {"formula": "BiFeO3", "space_group": "R3c", "lattice_lengths_A": [5.558, 5.558, 13.717], "face": "(11-20)", "cells_in_the_ending": 1, "outer_planes_before_relaxing": "O, O at 0.4 Å, O at 1.3 Å, Bi₂Fe₂ at 1.7 Å (the cut goes through a plane of O₂, and leaves it partly filled, with O)", "on_the_relaxed_bare_face": "each element's outermost atom lies at a depth of 0.0 Å for O, 0.9 Å for Bi and 1.2 Å for Fe", "space_group_note": "The group is that without the spins. The cell was relaxed in a magnetic order of lower symmetry.", "hse06_gap_eV": 3.38, "r2scan_rvv10_gap_without_spin_orbit_coupling_eV": 1.89, "spin_orbit_coupling_included": false, "bare_ionisation_energy_eV": 7.25, "bare_electron_affinity_eV": 3.87}, "film": {"formula": "HfRu", "space_group": "Pm-3m", "lattice_lengths_A": [3.219, 3.219, 3.219], "face": "(110)", "cells_in_the_ending": 1, "outer_planes_before_relaxing": "HfRu, HfRu at 2.3 Å", "on_the_relaxed_bare_face": "each element's outermost atom lies at a depth of 0.0 Å for Hf and 0.2 Å for Ru", "note": "The lattice lengths are the unstrained crystal's, and the bare levels the strained film's.", "bare_work_function_eV": 4.48}, "fit": "3 cells of HfRu(110) on 1 of BiFeO₃(11-20), with [1-11] along [1-10-1], in 44.0 Å² and 106 atoms; the film is strained by +0.4% and −0.3% in the plane and +0.1% along its normal", "values": {"electron_barrier_eV": 1.18, "hole_barrier_eV": 2.2, "work_of_separation_J_per_m2": 3.85, "shortest_distance_across_A": 2.03, "interface_dipole_eV": -0.57}, "standard_errors": {}, "definitions": {"electron_barrier_eV": "The substrate's conduction edge less the Fermi level.", "hole_barrier_eV": "The Fermi level less the substrate's valence edge.", "work_of_separation_J_per_m2": "The energy to part the interface into two relaxed slabs, with the film still strained.", "shortest_distance_across_A": "The shortest distance between an atom of the substrate and one of the film.", "interface_dipole_eV": "How far joining raises the film's levels against the substrate's, from where a common vacuum level puts them."}, "search": ["the learned potential PET-MAD, with D3's dispersion, relaxed 30 placings of 3 pairs of endings, and has a work of separation of 3.56 J/m² for this one", "BiFeO₃ ends, before relaxing and in one cell of its face, in O, O at 0.4 Å, O at 1.3 Å, Bi₂Fe₂ at 1.7 Å (the cut goes through a plane of O₂, and leaves it partly filled, with O)", "HfRu ends, before relaxing and in one cell of its face, in HfRu, HfRu at 2.3 Å", "the potential has no spin, and was given Ga in place of Fe"], "other_endings": ["in the same DFT with BiFeO₃ ending in O₂, O at 0.9 Å, Bi₂Fe₂ at 1.3 Å, O at 1.7 Å (the cut goes through a plane of O₃, and leaves it partly filled, with O₂), which ranks 0.47 J/m² behind: electron barrier 1.03 eV, hole barrier 2.35 eV, dipole −0.36 eV and work of separation 3.35 J/m², with a bare ionisation energy of 7.19 eV for BiFeO₃ and Hf–O nearest across (its joined cell's furthest atom, of O, moved 1.69 Å; less sure, for a rearranged joined cell and the start of a reaction or of mixing)", "in the same DFT with BiFeO₃ ending in O, O at 0.4 Å, O at 1.1 Å, Bi₂Fe₂ at 1.5 Å (the cut goes through a plane of O₃, and leaves it partly filled, with O), which ranks 0.66 J/m² behind: electron barrier 0.97 eV, hole barrier 2.41 eV, dipole −0.32 eV and work of separation 3.20 J/m², with a bare ionisation energy of 7.21 eV for BiFeO₃ and Ru–O nearest across (its joined cell's furthest atom, of O, moved 1.39 Å; less sure, for a rearranged joined cell, a rearranged bare slab and the start of a reaction or of mixing)"], "bonding": "shortest distance across 2.03 Å (Ru–O, the film's atom first); contacts within 1.17 times their covalent radii and 0.7 Å of both atoms' shortest: Ru–O 6.8 per nm² at 2.03–2.09 Å, Hf–O 15.9 per nm² at 2.07–2.17 Å, Ru–Bi 2.3 per nm² at 2.58 Å", "magnetism": ["bulk BiFeO₃ is antiferromagnetic, with 4.0 µB on Fe, which came lowest from 6 collinear starts in VASP's r²SCAN before it was relaxed, by 89 meV for each magnetic atom; longer and non-collinear orders weren't tried, and the real crystal's may differ", "in our DFT code's spheres, which differ from VASP's, its magnetic atoms nearest the interface have 3.2 to 3.4 µB on Fe, against 3.5 to 3.6 µB on Fe at the bare face; inside the slab they have 3.7 µB on Fe", "BiFeO₃'s cells are counted as magnetic ones, and its slab's moments needn't cancel", "BiFeO₃'s edges leave out spin–orbit coupling", "with spins started as in the bulk, the joined cell has 0.3 µB, and its parts 0.0"], "moments_of_the_structures_atoms_bohr_magnetons": [0.14, -0.21, -0.03, 0.0, -0.0, 3.59, -3.48, 0.12, 0.01, 0.09, -0.07, -0.08, -0.06, 0.0, 0.0, 3.72, -3.72, 0.06, 0.08, 0.07, -0.09, -0.07, -0.06, 0.0, 0.0, 3.72, -3.74, 0.06, 0.06, 0.07, -0.06, -0.07, -0.06, -0.0, 0.0, 3.74, -3.74, 0.06, 0.07, 0.06, -0.07, -0.06, -0.07, -0.0, 0.0, 3.73, -3.74, 0.06, 0.06, 0.11, -0.05, -0.08, -0.04, -0.0, 0.0, 3.64, -3.67, 0.06, 0.11, 0.01, -0.07, 0.03, 0.03, 0.01, -0.01, 3.44, -3.19, 0.01, 0.04, -0.04, 0.0, -0.01, 0.0, -0.0, 0.0, 0.0, 0.0, -0.0, -0.0, -0.03, -0.0, -0.01, -0.0, 0.0, 0.0, -0.0, 0.0, -0.01, 0.0, -0.01, -0.0, 0.0, -0.0, -0.01, 0.0, 0.0, 0.0, -0.01, 0.0, -0.01, -0.0, -0.0, -0.0, -0.0, -0.0, 0.0], "structure": {"cell_A": [[5.586, 0.0, 0.0], [0.056, 7.88, 0.0], [0.0, 0.0, 46.08]], "symbols": "O O O Bi Bi Fe Fe O O O O O O Bi Bi Fe Fe O O O O O O Bi Bi Fe Fe O O O O O O Bi Bi Fe Fe O O O O O O Bi Bi Fe Fe O O O O O O Bi Bi Fe Fe O O O O O O Bi Bi Fe Fe O O O Hf Ru Hf Ru Hf Ru Hf Ru Hf Ru Hf Ru Hf Ru Hf Ru Hf Ru Hf Ru Hf Ru Hf Ru Hf Ru Hf Ru Hf Ru Hf Ru Hf Ru Hf Ru", "substrate_atoms": 70, "positions_from_the_learned_potential_A": [[4.06, 2.03, 7.06], [4.91, 6.39, 6.89], [0.68, 3.94, 7.53], [2.9, 3.82, 8.0], [3.66, 0.0, 7.77], [0.04, 2.31, 8.2], [0.36, 5.73, 8.2], [0.05, 0.49, 8.54], [2.01, 5.81, 9.13], [4.42, 2.89, 9.53], [1.8, 2.57, 9.42], [4.82, 5.99, 9.75], [3.38, 0.29, 10.43], [5.58, 0.07, 10.87], [5.56, 4.09, 11.0], [3.05, 6.15, 10.76], [3.07, 2.18, 10.83], [3.35, 4.31, 11.33], [4.87, 2.12, 12.01], [1.76, 6.57, 12.13], [4.55, 6.59, 12.35], [2.11, 2.11, 12.5], [0.61, 4.24, 13.24], [2.86, 3.97, 13.62], [2.83, 0.03, 13.62], [0.33, 2.19, 13.62], [0.36, 6.13, 13.62], [0.58, 0.3, 14.01], [2.14, 6.05, 14.75], [4.52, 2.65, 14.89], [1.73, 2.65, 15.13], [4.93, 6.05, 15.28], [3.37, 0.3, 16.02], [0.04, 0.03, 16.4], [0.07, 3.97, 16.4], [3.15, 6.13, 16.4], [3.13, 2.19, 16.4], [3.4, 4.24, 16.79], [4.9, 2.11, 17.53], [1.76, 6.59, 17.67], [4.55, 6.59, 17.91], [2.11, 2.11, 18.06], [0.61, 4.24, 18.8], [2.86, 3.97, 19.18], [2.83, 0.03, 19.18], [0.33, 2.19, 19.18], [0.36, 6.13, 19.18], [0.58, 0.3, 19.57], [2.14, 6.05, 20.31], [4.58, 2.59, 20.44], [1.71, 2.6, 20.71], [4.91, 6.08, 20.8], [3.33, 0.32, 21.66], [5.56, 0.14, 21.84], [5.5, 3.99, 21.79], [3.1, 6.13, 21.96], [2.93, 2.23, 22.19], [3.36, 4.23, 22.14], [4.71, 2.18, 23.16], [1.62, 6.52, 23.07], [4.59, 6.53, 23.44], [1.86, 1.93, 23.74], [0.41, 4.26, 24.97], [2.97, 4.53, 25.33], [3.35, 7.79, 24.97], [0.31, 2.41, 24.55], [0.5, 6.03, 24.41], [2.0, 0.99, 26.55], [5.2, 2.38, 26.33], [0.32, 6.35, 26.3], [1.79, 3.08, 39.19], [0.88, 5.7, 38.97], [5.52, 4.39, 36.9], [2.72, 4.39, 36.85], [1.78, 3.08, 34.57], [0.87, 5.71, 34.57], [5.51, 4.39, 32.27], [2.72, 4.4, 32.31], [1.75, 3.1, 30.01], [0.89, 5.71, 29.99], [0.05, 4.37, 27.22], [2.77, 4.38, 27.91], [3.67, 5.71, 39.19], [2.7, 0.45, 38.97], [1.81, 7.02, 36.9], [4.61, 7.02, 36.85], [3.66, 5.71, 34.57], [2.7, 0.45, 34.57], [1.82, 7.01, 32.26], [4.6, 7.01, 32.3], [3.72, 5.69, 29.95], [2.68, 0.45, 30.01], [1.84, 7.02, 27.6], [4.56, 7.05, 27.81], [5.49, 0.46, 39.19], [4.58, 3.08, 38.97], [3.64, 1.77, 36.9], [0.84, 1.76, 36.85], [5.49, 0.45, 34.57], [4.58, 3.08, 34.57], [3.64, 1.77, 32.27], [0.85, 1.76, 32.31], [5.47, 0.44, 29.99], [4.56, 3.08, 30.02], [3.63, 1.8, 27.62], [0.8, 1.77, 28.0]], "relaxed_positions_A": [[4.06, 2.03, 7.06], [4.91, 6.39, 6.89], [0.68, 3.94, 7.53], [2.9, 3.82, 8.0], [3.66, 0.0, 7.77], [0.04, 2.31, 8.2], [0.36, 5.73, 8.2], [0.05, 0.49, 8.54], [2.01, 5.81, 9.13], [4.42, 2.89, 9.53], [1.8, 2.57, 9.42], [4.82, 5.99, 9.75], [3.38, 0.29, 10.43], [5.58, 0.07, 10.87], [5.56, 4.09, 11.0], [3.05, 6.15, 10.76], [3.07, 2.18, 10.83], [3.35, 4.31, 11.33], [4.87, 2.12, 12.01], [1.76, 6.57, 12.13], [4.55, 6.59, 12.35], [2.11, 2.11, 12.5], [0.61, 4.24, 13.24], [2.86, 3.97, 13.62], [2.83, 0.03, 13.62], [0.33, 2.19, 13.62], [0.36, 6.13, 13.62], [0.58, 0.3, 14.01], [2.14, 6.05, 14.75], [4.52, 2.65, 14.89], [1.73, 2.65, 15.13], [4.93, 6.05, 15.28], [3.37, 0.3, 16.02], [0.04, 0.03, 16.4], [0.07, 3.97, 16.4], [3.15, 6.13, 16.4], [3.13, 2.19, 16.4], [3.4, 4.24, 16.79], [4.9, 2.11, 17.53], [1.76, 6.59, 17.67], [4.55, 6.59, 17.91], [2.11, 2.11, 18.06], [0.61, 4.24, 18.8], [2.86, 3.97, 19.18], [2.83, 0.03, 19.18], [0.33, 2.19, 19.18], [0.36, 6.13, 19.18], [0.58, 0.3, 19.57], [2.14, 6.05, 20.31], [4.56, 2.66, 20.46], [1.72, 2.66, 20.7], [4.93, 6.06, 20.84], [3.35, 0.34, 21.59], [5.56, 0.11, 21.88], [5.53, 3.99, 21.87], [3.12, 6.13, 21.96], [2.96, 2.25, 22.18], [3.38, 4.25, 22.22], [4.73, 2.16, 23.19], [1.58, 6.45, 22.96], [4.61, 6.63, 23.51], [1.84, 2.0, 23.68], [0.36, 4.26, 25.05], [2.91, 4.63, 25.38], [3.32, 7.85, 24.93], [0.31, 2.34, 24.62], [0.66, 6.14, 24.49], [1.98, 0.98, 26.63], [5.17, 2.41, 26.49], [0.29, 6.33, 26.45], [1.77, 3.07, 39.22], [0.87, 5.69, 38.99], [5.51, 4.39, 36.92], [2.71, 4.38, 36.87], [1.77, 3.07, 34.59], [0.86, 5.7, 34.59], [5.5, 4.38, 32.31], [2.71, 4.39, 32.35], [1.73, 3.09, 30.06], [0.87, 5.7, 30.06], [0.05, 4.36, 27.2], [2.72, 4.34, 27.94], [3.65, 5.7, 39.22], [2.69, 0.44, 38.99], [1.8, 7.01, 36.92], [4.59, 7.01, 36.87], [3.65, 5.7, 34.59], [2.68, 0.44, 34.59], [1.81, 7.0, 32.29], [4.59, 7.0, 32.34], [3.7, 5.67, 29.98], [2.66, 0.44, 30.07], [1.81, 7.02, 27.67], [4.52, 7.04, 27.85], [5.48, 0.45, 39.22], [4.57, 3.07, 38.99], [3.63, 1.76, 36.92], [0.83, 1.76, 36.87], [5.48, 0.44, 34.59], [4.56, 3.07, 34.59], [3.62, 1.76, 32.3], [0.83, 1.75, 32.36], [5.45, 0.42, 30.03], [4.54, 3.06, 30.09], [3.6, 1.77, 27.68], [0.78, 1.76, 28.08]], "largest_force_eV_per_A": 0.077}, "notes_on_the_results": {"warnings": ["BiFeO₃'s bare levels, and so the dipole, are those of its partly filled plane, and may be far from a real surface's. So may the line-up, where the crystals hardly bond.", "The joined cell has rearranged, moving an atom of O in BiFeO₃ by 2.2 Å, and another search could end elsewhere.", "The crystals have begun to react or mix, and the values include that. These atoms have lost at least half of their shortest bonds to their own crystal, and are bonded to the other: 1 Bi of BiFeO₃ (from O to Ru) and 1 O of BiFeO₃ (from Fe to Ru)."]}, "run_times": ["structure search with the learned potential PET-MAD and D3 (106 atoms): 418 s on 16 vCPUs (AMD EPYC).", "r²SCAN+rVV10 potentials and edges of a bulk crystal in our DFT code (10 atoms): 40 s on 16 vCPUs (AMD EPYC).", "HSE06 band edges of a bulk crystal in our DFT code (10 atoms): 28 s on 16 vCPUs (AMD EPYC).", "r²SCAN+rVV10 relaxation of a slab in our DFT code, 8 runs (36 to 106 atoms): 94 to 3,932 s each on 16 vCPUs (AMD EPYC).", "r²SCAN+rVV10 single point of a slab in our DFT code, 3 runs (106 atoms): 346 to 498 s each on 60 vCPUs (AMD EPYC, Intel Xeon).", "r²SCAN+rVV10 single point of a slab in our DFT code, 4 runs (36 to 70 atoms): 49 to 213 s each on 16 vCPUs (AMD EPYC)."]}